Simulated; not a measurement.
{"material": "Fm-3m YB₁₂(110) on Fd-3m Lu₂Sn₂O₇(110)", "family": "metals on semiconductors and insulators", "design": {"substrate": "Lu2Sn2O7", "film": "YB12", "fit": 1}, "method": "One abrupt interface between two stoichiometric slabs in vacuum, at 0 K, with the film strained to the substrate. Indices are on the axes of each space group's standard setting. Each crystal was relaxed beforehand in r²SCAN+rVV10 in VASP. The learned potential PET-MAD ranked its faces and endings, and with D3 chose the arrangement, and but for magnetic metals and some other magnets set the film's thinning and inner displacements and each slab's far face, which DFT holds as they are. r²SCAN+rVV10 in our DFT code (PAW, 480 eV, dipole correction) relaxed up to 6 Å on each side of the interface, and the same atoms of each slab alone, for up to three pairs of endings. The values are those of the pair with the highest work of separation less the cost of its two cuts, which is the potential's less what the bare slabs gain in DFT. Band edges are those of the unstrained bulk crystals in HSE06, plus any spin–orbit shift from r²SCAN in VASP, lined up by the atoms' potentials in each slab's middle, and followed to the interface along any field there.", "check_against_measurements": {"summary": "The barriers were compared with published measurements on 249 pairs, whatever face was measured and with a pair's two barriers related by its measured gap, and were 0.45 eV off for electrons and 0.53 for holes (root mean square), with the largest misses on wide gaps. Their differences between two substrates under one metal beat predicting none, though for electrons only narrowly without the gaps of over 5 eV, but those between two metals on one substrate didn't: they were 0.44 eV off against 0.38, though 70% of those measured at 0.2 eV or more had the right sign. The works were compared with those of 62 pairs, mostly from liquid drops on ceramics or glass and then raised by 28% (the median by which the solid metals' calculated surface energies exceed their liquids' measured surface tensions), and were 0.76 J/m² too high on average, most of all on nitrides, SiC and diamond, and their differences were worse than predicting none (1.04 against 0.54 J/m²). The dipole is unchecked. Where two metals' barriers were calculated to differ by 0.65 eV or more, the measured difference was typically a third of that, so a ranking of metals is the calculation's, and may not hold in real contacts. The 25 electron barriers that were calculated at 0.6 eV or less, with 1.5 eV or more for holes, were 0.5 eV too low on average. About a fifth of the library was added after this comparison: most of its magnets, ordered alloys and semimetals, every crystal of over 24 atoms, and those with Pr, Nd or a noble gas. Eleven electron barriers with those metals, seven of them Cr's, were then 0.77 eV off, or 0.43 without Cr on BN, which was 2.2 eV too low. Three more were stopped unfinished.", "properties": {"electron barrier": {"bar": "missed, with an error in a change of substrate of 0.63 eV, against a bar of 0.40 and 1.31 for predicting no change", "least_change_taken_as_resolved": "0.65 eV"}, "hole barrier": {"bar": "missed, with an error in a change of substrate of 0.80 eV, against a bar of 0.40 and 1.71 for predicting no change", "least_change_taken_as_resolved": "0.8 eV"}}, "failed": {"a barrier's change between two metals on one substrate": "an error of 0.44 eV, against a bar of 0.40 and 0.38 for predicting no change", "work of separation": "an error in a change of 1.04 J/m², against a bar of 0.45 and 0.54 for predicting no change"}}, "known_limit": "Against measurements of liquid metals on crystals with a gap, this method's works of separation did worse than predicting no change. They are those of ideal, clean faces, and can be many times the measured ones, above all on diamond, SiC and nitrides. Where our DFT code holds a lanthanide's 4f shell in the core, it uses pslibrary's PAW files with an added f projector. That projector was set by agreement with VASP, so a repeat in VASP isn't wholly independent.", "warnings": ["The 4f electrons of Lu are held in the core, as for a trivalent atom, by pslibrary's PAW files with an added f projector that was set by agreement with VASP.", "Nothing tests how far the two crystals would react in time, or whether this interface could be grown. Other faces, endings or oxygen contents can give very different values."], "caution": "Some of these results are doubtful; see the notes after them.", "substrate": {"formula": "Lu2Sn2O7", "space_group": "Fd-3m", "lattice_lengths_A": [10.24, 10.24, 10.24], "face": "(110)", "cells_in_the_ending": 1, "outer_planes_before_relaxing": "LuSnO₂, O₂ at 0.5 Å, Lu₂Sn₂O₆ at 2.0 Å (the cut goes through a plane of Lu₂Sn₂O₄, and leaves it partly filled, with LuSnO₂)", "on_the_relaxed_bare_face": "each element's outermost atom lies at a depth of 0.0 Å for O, 0.1 Å for Sn and 0.3 Å for Lu", "hse06_gap_eV": 4.45, "r2scan_rvv10_gap_without_spin_orbit_coupling_eV": 3.46, "spin_orbit_coupling_included": true, "bare_ionisation_energy_eV": 7.24, "bare_electron_affinity_eV": 2.79}, "film": {"formula": "YB12", "space_group": "Fm-3m", "lattice_lengths_A": [7.488, 7.488, 7.488], "face": "(110)", "cells_in_the_ending": 1, "outer_planes_before_relaxing": "YB₂, B₅ at 0.9 Å, B₅ at 1.8 Å, YB₂ at 2.6 Å", "on_the_relaxed_bare_face": "each element's outermost atom lies at a depth of 0.0 Å for B and 0.1 Å for Y", "note": "The lattice lengths are the unstrained crystal's, and the bare levels the strained film's.", "bare_work_function_eV": 3.18}, "fit": "2 cells of YB₁₂(110) on 1 of Lu₂Sn₂O₇(110), with [001] along [1-10], in 74.1 Å² and 214 atoms; the film is strained by −3.3% and −3.3% in the plane and +0.7% along its normal", "values": {"electron_barrier_eV": 1.22, "hole_barrier_eV": 3.23, "work_of_separation_J_per_m2": 2.1, "shortest_distance_across_A": 1.38, "interface_dipole_eV": -0.83}, "standard_errors": {"work_of_separation_J_per_m2": 0.13, "electron_barrier_eV": 0.37, "hole_barrier_eV": 0.37, "interface_dipole_eV": 1.53, "shortest_distance_across_A": 0.02}, "definitions": {"electron_barrier_eV": "The substrate's conduction edge less the Fermi level.", "hole_barrier_eV": "The Fermi level less the substrate's valence edge.", "work_of_separation_J_per_m2": "The energy to part the interface into two relaxed slabs, with the film still strained.", "shortest_distance_across_A": "The shortest distance between an atom of the substrate and one of the film.", "interface_dipole_eV": "How far joining raises the film's levels against the substrate's, from where a common vacuum level puts them.", "standard_errors": "Rough allowances for tied endings, a field in a slab, charge in r²SCAN's bands or a semimetal's gap on the k-mesh. They aren't statistical, and leave out the method's own error."}, "search": ["the learned potential PET-MAD, with D3's dispersion, relaxed 30 placings of 3 pairs of endings, and has a work of separation of 2.06 J/m² for this one", "Lu₂Sn₂O₇ ends, before relaxing and in one cell of its face, in LuSnO₂, O₂ at 0.5 Å, Lu₂Sn₂O₆ at 2.0 Å (the cut goes through a plane of Lu₂Sn₂O₄, and leaves it partly filled, with LuSnO₂)", "YB₁₂ ends, before relaxing and in one cell of its face, in YB₂, B₅ at 0.9 Å, B₅ at 1.8 Å, YB₂ at 2.6 Å"], "other_endings": ["in the same DFT with YB₁₂ ending in B₅, B₅ at 0.9 Å, YB₂ at 1.8 Å, B₅ at 2.7 Å, which ranks 0.24 J/m² behind: electron barrier 0.48 eV, hole barrier 3.97 eV, dipole +2.24 eV and work of separation 1.83 J/m², with a bare work function of 5.51 eV for YB₁₂ and B–O nearest across (its joined cell's furthest atom, of O, moved 2.35 Å; less sure, for a field in a slab, a rearranged joined cell and the start of a reaction or of mixing)", "in the same DFT with YB₁₂ ending in B₂, B₃ at 0.9 Å, YB₂ at 1.8 Å, B₅ at 2.6 Å (the cut goes through a plane of B₅, and leaves it partly filled, with B₂), which ranks 0.77 J/m² behind: electron barrier 1.17 eV, hole barrier 3.28 eV, dipole +0.65 eV and work of separation 1.64 J/m², with a bare work function of 4.61 eV for YB₁₂ and B–O nearest across (its joined cell's furthest atom, of Y, moved 2.35 Å; less sure, for a rearranged joined cell, a rearranged bare slab, the start of a reaction or of mixing and a slab that may have changed form)", "another pair of endings ties with the first, in this ranking or in the potential's alone, so its values could have come first"], "bonding": "shortest distance across 1.38 Å (B–O, the film's atom first); contacts within 1.17 times their covalent radii and 0.7 Å of both atoms' shortest: B–O 2.7 per nm² at 1.38–1.45 Å, Y–O 4.0 per nm² at 2.15–2.39 Å, B–Sn 1.3 per nm² at 2.25 Å", "structure": {"cell_A": [[7.241, 0.0, 0.0], [0.0, 10.24, 0.0], [0.0, 0.0, 43.2]], "symbols": "O O Lu Sn O O Lu Lu Sn Sn O O O O O O O O O O Lu Lu Sn Sn O O O O Lu Lu Sn Sn O O O O O O O O O O Lu Lu Sn Sn O O O O Lu Lu Sn Sn O O O O O O O O O O Lu Lu Sn Sn O O O O Lu Lu Sn Sn O O O O O O O O O O Lu Lu Sn Sn O O O O Lu Lu Sn Sn O O O O O O O O Lu Sn O O B B B B B B B B B B Y B B B B B B B B B B B B Y B B B B B B B B B B B B Y B B B B B B B B B B B B Y B B B B B B B B B B B B Y B B B B B B B B B B B B Y B B B B B B B B B B B B Y B B B B B B B B B B B B Y B B", "substrate_atoms": 110, "positions_from_the_learned_potential_A": [[5.52, 7.59, 6.83], [1.72, 7.59, 6.83], [3.62, 8.93, 7.14], [7.24, 8.69, 7.03], [1.47, 10.15, 7.17], [5.76, 10.15, 7.17], [1.82, 6.45, 8.84], [5.42, 6.45, 8.84], [1.73, 1.21, 8.69], [5.51, 1.21, 8.69], [3.62, 7.94, 8.93], [7.24, 5.31, 8.89], [7.24, 2.2, 8.62], [3.62, 0.84, 8.18], [7.24, 8.06, 8.9], [3.62, 5.1, 8.68], [1.66, 0.01, 10.32], [2.06, 2.61, 10.14], [5.17, 2.61, 10.14], [5.58, 0.01, 10.32], [7.24, 3.9, 10.45], [3.62, 8.85, 10.84], [0.0, 9.01, 10.64], [3.62, 3.92, 10.37], [5.68, 7.73, 10.95], [5.18, 5.11, 10.88], [2.05, 5.11, 10.88], [1.56, 7.73, 10.95], [5.41, 1.36, 12.4], [1.83, 1.36, 12.39], [5.45, 6.37, 12.44], [1.79, 6.37, 12.44], [7.24, 2.58, 12.37], [3.62, 0.04, 12.47], [3.62, 7.31, 12.47], [7.24, 5.46, 12.45], [3.62, 2.96, 12.33], [0.0, 9.95, 12.42], [5.19, 5.12, 14.0], [5.67, 7.68, 14.0], [1.57, 7.68, 14.0], [2.05, 5.12, 14.0], [3.62, 8.96, 14.24], [0.0, 3.84, 14.24], [3.62, 3.84, 14.24], [0.0, 8.96, 14.24], [2.05, 2.56, 14.48], [1.57, 0.0, 14.48], [5.67, 10.24, 14.48], [5.19, 2.56, 14.48], [1.81, 6.4, 16.05], [5.43, 6.4, 16.05], [1.81, 1.28, 16.05], [5.43, 1.28, 16.05], [3.62, 7.68, 16.05], [0.0, 5.12, 16.05], [0.0, 2.22, 16.05], [3.62, 0.34, 16.05], [0.0, 8.02, 16.05], [3.62, 4.78, 16.05], [1.57, 0.0, 17.62], [2.05, 2.56, 17.62], [5.19, 2.56, 17.62], [5.67, 0.0, 17.62], [0.0, 3.84, 17.86], [3.62, 8.96, 17.86], [0.0, 8.96, 17.86], [3.62, 3.84, 17.86], [5.67, 7.68, 18.1], [5.19, 5.12, 18.1], [2.05, 5.12, 18.1], [1.57, 7.68, 18.1], [5.45, 1.28, 19.64], [1.82, 1.28, 19.63], [5.42, 6.4, 19.64], [1.82, 6.41, 19.64], [0.01, 2.55, 19.68], [3.65, 0.02, 19.65], [3.62, 7.36, 19.68], [7.24, 5.48, 19.67], [3.65, 2.87, 19.8], [7.17, 9.89, 19.71], [5.18, 5.06, 21.14], [5.68, 7.71, 21.19], [1.5, 7.69, 21.18], [2.11, 5.03, 21.09], [3.72, 9.0, 21.43], [7.22, 3.95, 21.45], [3.65, 3.8, 21.69], [7.2, 9.0, 21.56], [1.93, 2.64, 22.01], [1.61, 10.24, 21.66], [5.72, 0.09, 22.04], [5.29, 2.65, 22.18], [1.86, 6.3, 22.98], [5.42, 6.3, 23.11], [1.73, 1.12, 23.28], [5.32, 1.39, 23.84], [3.65, 7.71, 23.11], [0.04, 5.17, 23.16], [0.12, 1.84, 24.2], [3.56, 0.32, 23.44], [7.22, 7.98, 23.32], [3.61, 4.97, 23.34], [1.43, 9.9, 24.76], [5.7, 9.7, 25.09], [3.25, 8.76, 24.87], [0.11, 8.31, 25.23], [5.72, 6.94, 25.21], [1.79, 7.01, 25.05], [1.0, 3.58, 36.2], [3.79, 4.78, 36.37], [6.13, 1.14, 36.17], [5.47, 4.78, 36.37], [3.11, 1.13, 36.17], [2.45, 4.03, 35.59], [0.0, 2.25, 35.73], [6.81, 4.02, 35.58], [2.01, 2.25, 35.73], [4.63, 0.8, 35.39], [4.63, 3.16, 34.55], [1.01, 4.79, 34.86], [1.01, 1.32, 34.69], [4.63, 0.71, 33.68], [7.09, 2.26, 33.76], [2.26, 4.01, 33.77], [2.16, 2.26, 33.75], [6.99, 4.01, 33.77], [5.91, 1.47, 32.83], [3.41, 4.85, 32.87], [3.34, 1.47, 32.83], [5.84, 4.86, 32.86], [1.01, 3.22, 32.85], [1.0, 0.6, 31.97], [4.63, 2.34, 31.97], [4.63, 3.99, 31.97], [1.01, 3.19, 31.13], [3.34, 4.88, 31.11], [5.92, 1.49, 31.08], [5.9, 4.88, 31.1], [3.31, 1.49, 31.08], [2.18, 4.07, 30.18], [7.13, 2.27, 30.18], [7.09, 4.07, 30.19], [2.13, 2.27, 30.14], [4.6, 0.66, 30.27], [4.61, 3.19, 29.42], [1.02, 4.88, 29.11], [1.01, 1.51, 28.92], [4.55, 0.69, 28.61], [6.83, 2.34, 28.41], [2.37, 4.03, 28.35], [2.41, 2.31, 28.23], [6.9, 4.04, 28.38], [5.55, 1.57, 27.55], [3.66, 4.84, 27.49], [3.71, 1.55, 27.38], [5.62, 4.83, 27.58], [0.98, 3.08, 27.73], [0.35, 0.95, 26.33], [4.79, 2.25, 26.06], [4.67, 3.8, 26.51], [1.0, 8.7, 36.2], [3.79, 9.9, 36.37], [6.13, 6.26, 36.17], [5.47, 9.9, 36.37], [3.11, 6.25, 36.17], [2.45, 9.15, 35.59], [0.0, 7.37, 35.73], [6.81, 9.14, 35.58], [2.01, 7.37, 35.73], [4.63, 5.92, 35.39], [4.63, 8.28, 34.55], [1.01, 9.91, 34.86], [1.01, 6.44, 34.69], [4.63, 5.83, 33.68], [7.09, 7.38, 33.76], [2.26, 9.13, 33.77], [2.16, 7.38, 33.75], [6.99, 9.13, 33.77], [5.91, 6.59, 32.83], [3.41, 9.97, 32.87], [3.34, 6.59, 32.83], [5.84, 9.98, 32.86], [1.01, 8.34, 32.85], [1.0, 5.72, 31.97], [4.63, 7.46, 31.97], [4.63, 9.11, 31.97], [1.03, 8.33, 31.11], [3.35, 9.99, 31.07], [5.92, 6.62, 31.07], [5.9, 10.0, 31.09], [3.33, 6.63, 31.06], [2.16, 9.22, 30.09], [7.12, 7.42, 30.14], [7.14, 9.24, 30.18], [2.16, 7.42, 30.11], [4.61, 5.73, 30.3], [4.62, 8.29, 29.39], [1.03, 10.01, 28.87], [1.05, 6.56, 29.05], [4.59, 5.72, 28.66], [6.94, 7.41, 28.35], [2.42, 9.16, 28.18], [2.35, 7.43, 28.22], [6.84, 9.15, 28.47], [5.63, 6.55, 27.68], [3.75, 9.98, 27.4], [3.73, 6.6, 27.43], [5.6, 10.02, 27.73], [0.88, 8.51, 27.51], [1.08, 5.62, 26.63], [4.95, 7.47, 26.32], [5.02, 9.21, 26.36]], "relaxed_positions_A": [[5.52, 7.59, 6.83], [1.72, 7.59, 6.83], [3.62, 8.93, 7.14], [7.24, 8.69, 7.03], [1.47, 10.15, 7.17], [5.76, 10.15, 7.17], [1.82, 6.45, 8.84], [5.42, 6.45, 8.84], [1.73, 1.21, 8.69], [5.51, 1.21, 8.69], [3.62, 7.94, 8.93], [7.24, 5.31, 8.89], [7.24, 2.2, 8.62], [3.62, 0.84, 8.18], [7.24, 8.06, 8.9], [3.62, 5.1, 8.68], [1.66, 0.01, 10.32], [2.06, 2.61, 10.14], [5.17, 2.61, 10.14], [5.58, 0.01, 10.32], [7.24, 3.9, 10.45], [3.62, 8.85, 10.84], [0.0, 9.01, 10.64], [3.62, 3.92, 10.37], [5.68, 7.73, 10.95], [5.18, 5.11, 10.88], [2.05, 5.11, 10.88], [1.56, 7.73, 10.95], [5.41, 1.36, 12.4], [1.83, 1.36, 12.39], [5.45, 6.37, 12.44], [1.79, 6.37, 12.44], [7.24, 2.58, 12.37], [3.62, 0.04, 12.47], [3.62, 7.31, 12.47], [7.24, 5.46, 12.45], [3.62, 2.96, 12.33], [0.0, 9.95, 12.42], [5.19, 5.12, 14.0], [5.67, 7.68, 14.0], [1.57, 7.68, 14.0], [2.05, 5.12, 14.0], [3.62, 8.96, 14.24], [0.0, 3.84, 14.24], [3.62, 3.84, 14.24], [0.0, 8.96, 14.24], [2.05, 2.56, 14.48], [1.57, 0.0, 14.48], [5.67, 10.24, 14.48], [5.19, 2.56, 14.48], [1.81, 6.4, 16.05], [5.43, 6.4, 16.05], [1.81, 1.28, 16.05], [5.43, 1.28, 16.05], [3.62, 7.68, 16.05], [0.0, 5.12, 16.05], [0.0, 2.22, 16.05], [3.62, 0.34, 16.05], [0.0, 8.02, 16.05], [3.62, 4.78, 16.05], [1.57, 0.0, 17.62], [2.05, 2.56, 17.62], [5.19, 2.56, 17.62], [5.67, 0.0, 17.62], [0.0, 3.84, 17.86], [3.62, 8.96, 17.86], [0.0, 8.96, 17.86], [3.62, 3.84, 17.86], [5.67, 7.68, 18.1], [5.19, 5.12, 18.1], [2.05, 5.12, 18.1], [1.57, 7.68, 18.1], [5.45, 1.23, 19.64], [1.77, 1.27, 19.6], [5.42, 6.4, 19.65], [1.8, 6.42, 19.64], [-0.02, 2.57, 19.67], [3.58, 0.07, 19.51], [3.62, 7.4, 19.65], [7.23, 5.46, 19.63], [3.68, 2.85, 19.85], [7.3, 9.93, 19.66], [5.15, 5.07, 21.14], [5.71, 7.67, 21.21], [1.41, 7.72, 21.15], [2.12, 5.1, 21.12], [3.76, 9.02, 21.24], [7.22, 4.03, 21.45], [3.65, 3.82, 21.72], [7.16, 9.07, 21.55], [1.86, 2.74, 21.99], [1.62, 10.28, 21.7], [5.52, 0.05, 21.52], [5.41, 2.81, 22.39], [1.84, 6.45, 22.96], [5.35, 6.4, 23.1], [1.76, 1.23, 23.29], [5.38, 1.87, 24.24], [3.58, 7.88, 22.95], [-0.0, 5.37, 23.05], [0.29, 1.91, 24.44], [3.67, 0.81, 23.57], [7.19, 8.18, 23.43], [3.56, 5.07, 23.34], [1.73, 10.02, 24.85], [5.52, 10.07, 24.94], [3.64, 8.96, 24.7], [0.38, 8.54, 25.39], [5.0, 7.17, 25.07], [1.94, 7.2, 25.03], [1.56, 3.88, 36.38], [4.35, 5.08, 36.55], [6.69, 1.44, 36.35], [6.02, 5.08, 36.54], [3.67, 1.43, 36.34], [3.0, 4.33, 35.77], [0.56, 2.55, 35.9], [7.36, 4.32, 35.76], [2.56, 2.55, 35.9], [5.18, 1.1, 35.57], [5.18, 3.46, 34.73], [1.56, 5.08, 35.04], [1.56, 1.62, 34.86], [5.18, 1.01, 33.85], [7.65, 2.56, 33.93], [2.82, 4.31, 33.95], [2.72, 2.56, 33.93], [7.55, 4.31, 33.94], [6.47, 1.77, 33.01], [3.97, 5.15, 33.04], [3.9, 1.77, 33.01], [6.4, 5.16, 33.04], [1.56, 3.52, 33.03], [1.56, 0.9, 32.15], [5.18, 2.64, 32.15], [5.18, 4.28, 32.15], [1.56, 3.51, 31.29], [3.93, 5.18, 31.27], [6.49, 1.79, 31.26], [6.43, 5.16, 31.26], [3.86, 1.79, 31.25], [2.74, 4.37, 30.36], [7.72, 2.55, 30.36], [7.62, 4.36, 30.33], [2.65, 2.56, 30.32], [5.17, 1.0, 30.43], [5.17, 3.5, 29.52], [1.56, 5.17, 29.23], [1.56, 1.78, 29.11], [5.16, 1.0, 28.75], [7.41, 2.69, 28.55], [2.94, 4.32, 28.58], [2.92, 2.63, 28.42], [7.44, 4.37, 28.5], [6.14, 1.88, 27.68], [4.2, 5.21, 27.73], [4.2, 1.82, 27.58], [6.17, 5.21, 27.69], [1.55, 3.52, 27.82], [1.18, 1.21, 26.55], [5.14, 2.72, 26.31], [5.16, 4.27, 26.66], [1.56, 9.0, 36.38], [4.35, 10.2, 36.55], [6.69, 6.56, 36.35], [6.02, 10.2, 36.54], [3.67, 6.55, 36.34], [3.0, 9.45, 35.77], [0.56, 7.67, 35.9], [7.36, 9.44, 35.76], [2.56, 7.67, 35.9], [5.18, 6.22, 35.57], [5.18, 8.58, 34.73], [1.56, 10.2, 35.04], [1.56, 6.74, 34.86], [5.18, 6.13, 33.85], [7.65, 7.68, 33.93], [2.82, 9.43, 33.95], [2.72, 7.68, 33.93], [7.55, 9.43, 33.94], [6.47, 6.89, 33.01], [3.97, 10.27, 33.04], [3.9, 6.89, 33.01], [6.4, 10.28, 33.04], [1.56, 8.64, 33.03], [1.56, 6.02, 32.15], [5.18, 7.76, 32.15], [5.18, 9.4, 32.15], [1.57, 8.66, 31.25], [3.93, 10.29, 31.24], [6.5, 6.92, 31.25], [6.42, 10.28, 31.25], [3.87, 6.93, 31.25], [2.74, 9.51, 30.28], [7.71, 7.69, 30.31], [7.62, 9.51, 30.31], [2.67, 7.71, 30.3], [5.19, 6.1, 30.46], [5.18, 8.62, 29.5], [1.57, 10.31, 29.08], [1.57, 6.86, 29.16], [5.2, 6.11, 28.8], [7.48, 7.76, 28.46], [2.97, 9.48, 28.4], [2.88, 7.77, 28.43], [7.39, 9.48, 28.55], [6.16, 6.94, 27.67], [4.28, 10.3, 27.62], [4.21, 6.94, 27.72], [6.15, 10.35, 27.7], [1.51, 8.83, 27.74], [1.82, 5.88, 26.72], [5.31, 7.76, 26.28], [5.49, 9.54, 26.29]], "largest_force_eV_per_A": 0.038}, "notes_on_the_results": {"warnings": ["Lu₂Sn₂O₇'s bare levels, and so the dipole, are those of its partly filled plane, and may be far from a real surface's. So may the line-up, where the crystals hardly bond.", "The joined cell has rearranged, moving an atom of O in Lu₂Sn₂O₇ by 1.2 Å, and another search could end elsewhere.", "The crystals have begun to react or mix, and the values include that. These atoms have lost at least half of their shortest bonds to their own crystal, and are bonded to the other: 1 O of Lu₂Sn₂O₇ (from Sn to B)."]}, "run_times": ["structure search with the learned potential PET-MAD and D3 (214 atoms): 1,044 s on 16 vCPUs (AMD EPYC).", "r²SCAN+rVV10 potentials and edges of a bulk crystal in our DFT code (22 atoms): 13 s on 16 vCPUs (Intel Xeon).", "HSE06 band edges of a bulk crystal in our DFT code (22 atoms): 126 s on 60 vCPUs (AMD EPYC).", "r²SCAN+rVV10 relaxation of a slab in our DFT code, 8 runs (110 to 214 atoms): 409 to 4,204 s each on 16 vCPUs (Intel Xeon).", "r²SCAN+rVV10 single point of a slab in our DFT code, 3 runs (214 atoms): 793 to 1,495 s each on 60 vCPUs (AMD EPYC, Intel Xeon).", "r²SCAN+rVV10 single point of a slab in our DFT code (110 atoms): 977 s on 16 vCPUs (Intel Xeon).", "r²SCAN+rVV10 relaxation of a slab in our DFT code, 3 runs (104 atoms): 87 to 150 s each on 16 vCPUs (Intel Xeon).", "r²SCAN+rVV10 single point of a slab in our DFT code, 3 runs (104 atoms): 83 to 156 s each on 16 vCPUs (Intel Xeon)."]}